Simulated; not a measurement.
{"formula": "Zr2AgGa3", "space_group": "Cm", "property": "orbital make-up of the electronic states", "method": {"name": "r²SCAN, with Löwdin's projections of the states", "program": "our DFT code", "known_error": "In our tests on 61 crystals, our DFT code and VASP agreed within 0.05 eV on a centre and 1 point on a share nine times in ten, but another choice of orbitals often changes a share by 10 to 60% of itself, and typically moves a centre by 0.1 eV, or by 0.3 for an early metal's d and 0.7 for a metal's p."}, "notes": ["Our DFT code projects the states on free atoms' orbitals, made orthogonal by Löwdin's method, and our own script averages over energy, so counts and shares are approximate.", "A shell's centre is the mean energy of the middle 80% of its filled states, over all its element's atoms, and its marks are the means around their 10% and 90% points. Its count includes its share of the bonds, so a formally empty shell has one too.", "Energies are from the Fermi level, and states are counted down to −12 eV, or −17 for Zr 4d, Ga 4s and Ga 4p. A shell may have gaps between its marks, so its centre is a mean and needn't be a level. Weight in a distant band can pull a mark far out, and the centre too.", "Densities of states are of both spins, and are converged to about 5%, except beside narrow peaks and in dips. Those at the Fermi level are averaged over about 0.1 eV, so beside a steep edge they take in its tail.", "The rest of the states lies in shells that aren't named, such as most elements' outer s, or in no orbital, as between the atoms. Most metals' empty p shells aren't projected on, so their neighbours' counts and shares take in part of that weight."], "values": {"filled_shells": {"Zr 4d": {"electrons_per_atom": 3.1, "centre_eV": -1.89, "lower_mark_eV": -6.1, "upper_mark_eV": -0.4}, "Ag 4d": {"electrons_per_atom": 9.6, "centre_eV": -5.7, "lower_mark_eV": -6.5, "upper_mark_eV": -4.5}, "Ga 4s": {"electrons_per_atom": 1.0, "centre_eV": -7.19, "lower_mark_eV": -9.6, "upper_mark_eV": -3.0}, "Ga 4p": {"electrons_per_atom": 2.4, "centre_eV": -3.24, "lower_mark_eV": -7.4, "upper_mark_eV": -0.9}}, "states_at_the_fermi_level_per_eV_per_atom": 0.34, "mean_states_per_eV_per_atom_in_ranges_from_the_fermi_level": {"−1.5 to 0 eV": 0.6, "−0.3 to 0 eV": 0.41, "0 to 0.3 eV": 0.34, "0 to 1.5 eV": 0.4}, "shares_at_the_fermi_level_percent": {"Zr 4d": 70, "Ga 4p": 19, "Ag 4d": 3, "Ga 4s": 2, "the rest": 5}, "states_at_the_fermi_level_per_eV_per_atom_of_its_element": {"Zr 4d": 0.72, "Ag 4d": 0.065, "Ga 4s": 0.014, "Ga 4p": 0.13}}, "structure": {"cell": {"a": 10.052, "b": 4.187, "c": 6.661, "beta": 130.05}, "sites": [["Zr", "2a", 0, 0, 0], ["Zr", "2a", 0.0986, 0, 0.6079], ["Ag", "2a", 0.3839, 0, 0.2062], ["Ga", "2a", 0.3868, 0, 0.6144], ["Ga", "2a", 0.7055, 0, 0.4163], ["Ga", "2a", 0.7071, 0, -0.0057]], "relaxed_in": "r²SCAN", "starting_structure": "a guess, made by putting other elements into another crystal's structure, and relaxing or resizing it with learned potentials"}, "ground_state": {"method": "r²SCAN", "program": "our DFT code", "energy_above_hull_meV_per_atom": 71, "magnetic_order": "none"}, "notes_on_the_results": {"notes": ["Within 1.5 eV of the Fermi level the density of states, per eV and atom and averaged over about 0.1 eV, is highest (0.82) at −0.70 eV. It stays above half of that from −2.68 to −0.18 eV, which reaches beyond those 1.5 eV. Within 1.5 eV of the Fermi level it is lowest (0.32) at +0.95 eV."]}, "run_times": {"this_property": ["Our DFT code, r²SCAN single point with density of states (6 atoms, 10×10×10 k-mesh, 18×18×18 k-mesh for the density of states): 88 s on 16 vCPUs (AMD EPYC)."]}}